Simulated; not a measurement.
{"material": "Ccce AuSn₄(010) on F-43m CdTe(100)", "family": "metals on semiconductors and insulators", "design": {"substrate": "CdTe", "film": "AuSn4", "fit": 1}, "method": "One abrupt interface between two stoichiometric slabs in vacuum, at 0 K, with the film strained to the substrate. Indices are on the axes of each space group's standard setting. Each crystal was relaxed beforehand in r²SCAN+rVV10 in VASP. The learned potential PET-MAD ranked its faces and endings, and with D3 chose the arrangement, and but for magnetic metals and some other magnets set the film's thinning and inner displacements and each slab's far face, which DFT holds as they are. r²SCAN+rVV10 in our DFT code (PAW, 480 eV, dipole correction) relaxed up to 6 Å on each side of the interface, and the same atoms of each slab alone, for up to three pairs of endings. The values are those of the pair with the highest work of separation less the cost of its two cuts, which is the potential's less what the bare slabs gain in DFT. Band edges are those of the unstrained bulk crystals in HSE06, plus any spin–orbit shift from r²SCAN in VASP, lined up by the atoms' potentials in each slab's middle, and followed to the interface along any field there.", "check_against_measurements": {"summary": "The barriers were compared with published measurements on 249 pairs, whatever face was measured and with a pair's two barriers related by its measured gap, and were 0.45 eV off for electrons and 0.53 for holes (root mean square), with the largest misses on wide gaps. Their differences between two substrates under one metal beat predicting none, though for electrons only narrowly without the gaps of over 5 eV, but those between two metals on one substrate didn't: they were 0.44 eV off against 0.38, though 70% of those measured at 0.2 eV or more had the right sign. The works were compared with those of 62 pairs, mostly from liquid drops on ceramics or glass and then raised by 28% (the median by which the solid metals' calculated surface energies exceed their liquids' measured surface tensions), and were 0.76 J/m² too high on average, most of all on nitrides, SiC and diamond, and their differences were worse than predicting none (1.04 against 0.54 J/m²). The dipole is unchecked. Where two metals' barriers were calculated to differ by 0.65 eV or more, the measured difference was typically a third of that, so a ranking of metals is the calculation's, and may not hold in real contacts. The 25 electron barriers that were calculated at 0.6 eV or less, with 1.5 eV or more for holes, were 0.5 eV too low on average. About a fifth of the library was added after this comparison: most of its magnets, ordered alloys and semimetals, every crystal of over 24 atoms, and those with Pr, Nd or a noble gas. Eleven electron barriers with those metals, seven of them Cr's, were then 0.77 eV off, or 0.43 without Cr on BN, which was 2.2 eV too low. Three more were stopped unfinished.", "properties": {"electron barrier": {"bar": "missed, with an error in a change of substrate of 0.63 eV, against a bar of 0.40 and 1.31 for predicting no change", "least_change_taken_as_resolved": "0.65 eV"}, "hole barrier": {"bar": "missed, with an error in a change of substrate of 0.80 eV, against a bar of 0.40 and 1.71 for predicting no change", "least_change_taken_as_resolved": "0.8 eV"}}, "failed": {"a barrier's change between two metals on one substrate": "an error of 0.44 eV, against a bar of 0.40 and 0.38 for predicting no change", "work of separation": "an error in a change of 1.04 J/m², against a bar of 0.45 and 0.54 for predicting no change"}}, "known_limit": "Against measurements of liquid metals on crystals with a gap, this method's works of separation did worse than predicting no change. They are those of ideal, clean faces, and can be many times the measured ones, above all on diamond, SiC and nitrides. Our DFT code often warns that a k-mesh, which is shifted off Γ, lacks the crystal's symmetry. For 107 bulk crystals with that warning, the HSE06 gaps were within 0.1 eV of VASP's. Its effect on the slabs is untested.", "warnings": ["Nothing tests how far the two crystals would react in time, or whether this interface could be grown. Other faces, endings or oxygen contents can give very different values."], "caution": "Some of these results are doubtful; see the notes after them.", "substrate": {"formula": "CdTe", "space_group": "F-43m", "lattice_lengths_A": [6.527, 6.527, 6.527], "face": "(100)", "cells_in_the_ending": 2, "outer_planes_before_relaxing": "Cd, Te₂ at 1.6 Å", "on_the_relaxed_bare_face": "each element's outermost atom lies at a depth of 0.0 Å for Cd and 0.0 Å for Te", "hse06_gap_eV": 1.29, "r2scan_rvv10_gap_without_spin_orbit_coupling_eV": 1.17, "spin_orbit_coupling_included": true, "bare_ionisation_energy_eV": 5.31, "bare_electron_affinity_eV": 4.01}, "film": {"formula": "AuSn4", "space_group": "Ccce", "lattice_lengths_A": [6.533, 11.803, 6.516], "face": "(010)", "cells_in_the_ending": 1, "outer_planes_before_relaxing": "Au, Sn₄ at 1.5 Å (the cut goes through a plane of Au₂, and leaves it partly filled, with Au)", "on_the_relaxed_bare_face": "each element's outermost atom lies at a depth of 0.0 Å for Au and 0.4 Å for Sn", "note": "The lattice lengths are the unstrained crystal's, and the bare levels the strained film's.", "bare_work_function_eV": 4.36}, "fit": "1 cell of AuSn₄(010) on 2 of CdTe(100), with [100] along [001], in 42.6 Å² and 48 atoms; the film is strained by +0.2% and −0.1% in the plane and +0.1% along its normal", "values": {"electron_barrier_eV": 0.49, "hole_barrier_eV": 0.81, "work_of_separation_J_per_m2": 0.47, "shortest_distance_across_A": 2.86, "interface_dipole_eV": -0.14}, "standard_errors": {}, "definitions": {"electron_barrier_eV": "The substrate's conduction edge less the Fermi level.", "hole_barrier_eV": "The Fermi level less the substrate's valence edge.", "work_of_separation_J_per_m2": "The energy to part the interface into two relaxed slabs, with the film still strained.", "shortest_distance_across_A": "The shortest distance between an atom of the substrate and one of the film.", "interface_dipole_eV": "How far joining raises the film's levels against the substrate's, from where a common vacuum level puts them."}, "search": ["the learned potential PET-MAD, with D3's dispersion, relaxed 32 placings of 2 pairs of endings, and has a work of separation of 0.51 J/m² for this one", "CdTe(100) is made neutral by a partly filled outer plane, and ends, before relaxing and in 2 cells of its face, in Cd, Te₂ at 1.6 Å", "AuSn₄ ends, before relaxing and in one cell of its face, in Au, Sn₄ at 1.5 Å (the cut goes through a plane of Au₂, and leaves it partly filled, with Au)"], "other_endings": ["in the same DFT with CdTe ending in Te, Cd₂ at 1.6 Å, which ranks 0.19 J/m² behind: electron barrier 0.67 eV, hole barrier 0.62 eV, dipole −1.28 eV and work of separation 0.54 J/m², with a bare ionisation energy of 6.25 eV for CdTe and Au–Cd nearest across (its joined cell's furthest atom, of Sn, moved 0.79 Å)"], "bonding": "shortest distance across 2.86 Å (Au–Cd, the film's atom first); contacts within 1.17 times their covalent radii and 0.7 Å of both atoms' shortest: Au–Cd 2.3 per nm² at 2.86 Å, Sn–Te 2.3 per nm² at 3.00 Å, Sn–Cd 2.3 per nm² at 3.03 Å", "structure": {"cell_A": [[4.615, 4.615, 0.0], [-4.615, 4.615, 0.0], [0.0, 0.0, 46.08]], "symbols": "Cd Te Te Cd Cd Te Te Cd Cd Te Te Cd Cd Te Te Cd Cd Te Te Cd Cd Te Te Cd Cd Te Te Cd Au Sn Sn Sn Sn Sn Sn Sn Sn Au Au Sn Sn Sn Sn Sn Sn Sn Sn Au", "substrate_atoms": 28, "positions_from_the_learned_potential_A": [[-2.31, 6.92, 6.8], [-0.32, 2.31, 6.83], [0.32, 6.92, 6.83], [0.0, 0.0, 8.51], [0.0, 4.62, 8.51], [2.31, 4.6, 10.16], [-2.31, 4.63, 10.16], [-2.31, 6.92, 11.78], [-2.31, 2.31, 11.78], [0.0, 2.31, 13.42], [-0.0, 6.92, 13.42], [-4.62, 4.62, 15.05], [0.0, 4.62, 15.05], [2.31, 4.62, 16.68], [-2.31, 4.62, 16.68], [-2.31, 6.92, 18.31], [-2.31, 2.31, 18.31], [-0.0, 2.31, 19.94], [-0.0, 6.92, 19.94], [-4.62, 4.62, 21.57], [0.0, 4.62, 21.57], [2.29, 4.6, 23.21], [-2.3, 4.58, 23.19], [-2.19, 6.87, 24.8], [2.2, 6.9, 24.84], [0.01, 2.21, 26.41], [-0.02, 7.22, 26.52], [0.29, 4.7, 27.63], [-3.25, 5.29, 39.28], [3.38, 5.27, 38.83], [-0.65, 5.31, 38.85], [1.34, 3.28, 38.89], [1.38, 7.3, 38.88], [-0.15, 0.68, 36.03], [-1.72, 5.29, 36.04], [1.37, 3.77, 36.0], [1.37, 6.82, 36.0], [-0.94, 7.6, 34.49], [-0.94, 2.98, 34.48], [1.36, 2.15, 33.0], [-3.25, 3.78, 32.91], [3.02, 5.28, 32.71], [0.03, 5.29, 33.11], [1.75, 2.66, 30.18], [-2.74, 3.34, 30.04], [-0.06, 0.69, 28.99], [-0.71, 5.39, 30.34], [2.03, 5.29, 29.85]], "relaxed_positions_A": [[-2.31, 6.92, 6.8], [-0.32, 2.31, 6.83], [0.32, 6.92, 6.83], [0.0, 0.0, 8.51], [0.0, 4.62, 8.51], [2.31, 4.6, 10.16], [-2.31, 4.63, 10.16], [-2.31, 6.92, 11.78], [-2.31, 2.31, 11.78], [0.0, 2.31, 13.42], [0.0, 6.92, 13.42], [-4.62, 4.62, 15.05], [0.0, 4.62, 15.05], [2.31, 4.62, 16.68], [-2.31, 4.62, 16.68], [-2.31, 6.92, 18.31], [-2.31, 2.31, 18.31], [0.0, 2.31, 19.94], [0.0, 6.92, 19.94], [-4.62, 4.62, 21.57], [0.0, 4.62, 21.57], [2.3, 4.56, 23.21], [-2.3, 4.54, 23.19], [-2.19, 6.82, 24.81], [2.22, 6.85, 24.85], [0.02, 2.12, 26.44], [-0.01, 7.16, 26.52], [0.27, 4.63, 27.58], [-3.2, 5.33, 39.21], [3.43, 5.32, 38.76], [-0.61, 5.35, 38.78], [1.39, 3.32, 38.83], [1.42, 7.34, 38.82], [-0.1, 0.72, 35.96], [-1.67, 5.34, 35.97], [1.41, 3.81, 35.93], [1.42, 6.86, 35.93], [-0.9, 7.64, 34.42], [-0.9, 3.03, 34.41], [1.41, 2.2, 32.98], [-3.21, 3.83, 32.87], [3.04, 5.32, 32.72], [0.04, 5.32, 33.08], [1.82, 2.77, 30.17], [-2.83, 3.4, 29.99], [-0.09, 0.86, 29.16], [-0.76, 5.4, 30.32], [1.94, 5.38, 29.77]], "largest_force_eV_per_A": 0.019}, "notes_on_the_results": {"warnings": ["CdTe's bare levels, and so the dipole, are those of its partly filled plane, and may be far from a real surface's. So may the line-up, where the crystals hardly bond.", "The joined cell has rearranged, moving an atom of Au in AuSn₄ by 1.4 Å, and another search could end elsewhere.", "Alone, the slab of CdTe has rearranged, moving an atom of Cd by 1.6 Å. Its bare levels are that slab's, and the work is measured against it."]}, "run_times": ["structure search with the learned potential PET-MAD and D3 (48 atoms): 120 s on 16 vCPUs (AMD EPYC).", "r²SCAN+rVV10 potentials and edges of a bulk crystal in our DFT code (2 atoms): 4 s on 16 vCPUs (AMD EPYC).", "HSE06 band edges of a bulk crystal in our DFT code (2 atoms): 9 s on 16 vCPUs (AMD EPYC).", "r²SCAN+rVV10 relaxation of a slab in our DFT code, 5 runs (20 to 48 atoms): 28 to 452 s each on 16 vCPUs (AMD EPYC, Intel Xeon).", "r²SCAN+rVV10 single point of a slab in our DFT code, 5 runs (20 to 48 atoms): 44 to 382 s each on 16 vCPUs (AMD EPYC, Intel Xeon)."]}